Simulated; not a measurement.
{"reaction": "HfH2F2 + H2 → HfH3F + HF", "what": "Hydrogenolysis in the gas: one H of H2 takes the place of F on Hf, and that leaves with the other.", "about": "One reaction of two uncharged molecules in the gas. The first is a precursor for atomic layer or chemical vapour deposition, a fragment of one or the product of its earlier exchanges, and the other a co-reactant, etchant, by-product or radical that it may meet. Such reactions run where doses overlap, and are only analogues of those on a surface. The reaction was listed by rule, so the same pair may react faster in another way, and its molecules may never have been made. Each is taken as a monomer, though some, such as BH3 and many of Al's, dimerise. Formulas show which atoms are joined, and no multiple bonds.", "method": {"program": "PySCF 2.15.1, in Gaussian basis sets with density fitting. Elements beyond Kr have scalar-relativistic core potentials, and lighter ones no relativity.", "search": "The learned potential OrbMol-v2 searched each molecule's shapes, conformers and spins. It sought the path from random guesses with the bonds half made, and by drawing the free molecules together, and followed each saddle down on both sides. Isomers of one complex are taken to interconvert freely.", "structures": "The lowest few forms of each molecule and the lowest path's saddles were relaxed in ωB97X-D3(BJ), in def2-TZVP with def2-SVP on C and H. So were that path's intermediates, and the reactants' complex and the deepest one where the potential binds them by over 34 kJ/mol, in one whole spin. That functional also gave the harmonic vibrations (by finite differences), the dipoles, the Mayer bond orders and the Hirshfeld charges, whose free atoms are spherical, spin-restricted Hartree–Fock ones.", "energies": "Single points on those structures in def2-TZVPD, with no counterpoise correction. ωB97M-V is the main method, and each molecule has the spin that is lowest in it. Open shells are unrestricted, and so is a singlet saddle, pair's complex or molecule with a partly filled d shell, where ωB97X-D3(BJ) finds that lower. Those states were tested for stability only in that functional, from which the others start. The d⁰ molecules of Cr, Ru and Os were tested too, unless a doubt says otherwise, but are taken as open shells only where all four functionals prefer that by 8 kJ/mol or more, since exact exchange favours it. Other singlet molecules are restricted and untested. r²SCAN has no exact exchange, and usually puts barriers too low. Spin–orbit coupling is left out, but for the levels of free O, OH and halogen atoms, which are from separate first-order PBE0 runs in our DFT code.", "CCSD(T)": "On restricted Hartree–Fock orbitals with a frozen core, in def2-TZVPP, plus MP2's change on going to def2-QZVPP. It isn't extrapolated to a complete basis. Transition metals' outer s and p shells, and the d shells of Ga to Br and In to I, are correlated in these valence bases with no counterpoise correction, which overbinds their saddles and complexes (by up to 26 kJ/mol, or 39%, in a few tests in MP2).", "thermal_terms": "Ideal gases at 1 bar, of rigid rotors with unscaled harmonic vibrations, each in one conformer. The entropy of modes under about 100 cm⁻¹ is damped by Grimme's formula. All the methods share these terms.", "rates": "Transition-state theory from the free reactants over each saddle, with Eckart's tunnelling. That is in series with their meeting, as hard spheres 5 Å across, and with the products' parting, by detailed balance with such a meeting (or for a single product, with its falling apart at kT/h). They're forward rates, in the limit of high pressure, with any complex in a steady state. An error of 10 kJ/mol changes one eightfold at 300 °C. The shared entropies' error can be tenfold too, and isn't in the spread."}, "known_errors": ["Against measurements on small molecules, ωB97M-V missed three of our five marks. Its reaction enthalpies are off by 7 kJ/mol on average (8%) in 27 cases with no transition metal, which passed, and by 20 (24%) in 14 with one, which missed. Its 16 rates of abstraction are off threefold on average, which passed. Its 12 other rates are off twentyfold, and their changes between like cases by 106%, which missed. The worst are its only two of transition metals: Ti(NMe2)4 with NH3 is ten million times too slow, for no known reason, and Fe(CO)4 with H2, which changes spin, 20,000 times too fast. Its 20 activation energies are off by 7 kJ/mol (42%), which missed. In that order CCSD(T), which lacks that Ti case, is off by 6%, 16%, elevenfold, eightfold and 21%. Four more cases have no calculated rate. Nearly all the rates are of silanes and germanes, and none is of Mo, W, Ru, Rh or Ir, nor of an exchange between centres, a silylation, an addition to an oxo or a transfer of O.", "In 47 random cases with a rate, most of them small, a separate search from other random starts gave one over ten times higher in 1 (2%), by 300,000 times, and over ten times lower in 2.", "DFT refines only the potential's lowest saddle for a stage, unless that fails. "], "molecules": {"HfH2F2": {"spin": "singlet", "reacting_bonds": ["Hf–F 1.89 Å, order 1.01"], "charges_e": ["Hf +0.87"], "dipole_D": 0.32, "symmetry_number": 2}, "H2": {"spin": "singlet", "reacting_bonds": ["H–H 0.76 Å, order 1.00"], "dipole_D": 0.0, "symmetry_number": 2}, "HfH3F": {"spin": "singlet", "reacting_bonds": ["Hf–H 1.85 Å, order 0.96"], "charges_e": ["Hf +0.81"], "dipole_D": 0.53, "symmetry_number": 3}, "HF": {"spin": "singlet", "reacting_bonds": ["H–F 0.93 Å, order 0.97"], "dipole_D": 1.9, "symmetry_number": 1}}, "reaction_enthalpy_at_298_K_kJ_mol": {"ωB97M-V": 230.4, "PW6B95-D3(BJ)": 233.0, "PBE0-D3(BJ)": 226.2, "r²SCAN-D4": 243.8, "CCSD(T)": 232.8, "range": "17.6 kJ/mol, 8% of their mean size", "signs": "agree"}, "of_which_zero_point_kJ_mol": 7.3, "reaction_entropy_at_298_K_J_mol_K": 16.8, "ωB97M-V_reaction_free_energy_at_1_bar_kJ_mol": {"100 °C": 224.2, "200 °C": 222.7, "300 °C": 221.3, "400 °C": 220.0}, "paths": [{"whole_spin": "singlet", "tries": 64, "path": "The lowest found. A lower one may exist.", "stages": [{"no_barrier": "On the potential the free products can fall together into the reactants' complex with no barrier. ωB97X-D3(BJ) single points at 20 places on that approach, from +0 to -247 kJ/mol over those molecules in their lowest spins, show none over 4 kJ/mol, though one between two of them wouldn't show, and that functional and basis tend to bind more than ωB97M-V does."}], "lowest_complexes_found": [{"what": "the products' complex", "enthalpy_over_the_free_reactants_at_298_K_kJ_mol": {"ωB97M-V": 200.3, "PW6B95-D3(BJ)": 206.6, "PBE0-D3(BJ)": 201.3, "r²SCAN-D4": 213.4, "range": "13.1 kJ/mol, 6% of their mean size", "signs": "agree"}, "entropy_at_298_K_J_mol_K": -92.4, "parting": ["Hf–F 2.52 Å, order 0.16", "H–H 3.35 Å, order 0.00"], "forming": ["Hf–H 1.85 Å, order 0.97", "H–F 0.94 Å, order 0.92"], "charge_on_the_first_reactants_atoms_e": -0.05}]}], "rates": {"no_saddle": "The methods enter only by the reaction's free energy, so their agreement says nothing of the rate's error.", "°C": [100, 200, 300, 400], "log10_rate_constant_cm3_per_molecule_and_s": {"ωB97M-V": [-40.7, -33.8, -29.4, -26.2], "PW6B95-D3(BJ)": [-41.0, -34.1, -29.6, -26.4], "PBE0-D3(BJ)": [-40.1, -33.3, -29.0, -25.9], "r²SCAN-D4": [-42.5, -35.3, -30.6, -27.3], "CCSD(T)": [-41.0, -34.1, -29.6, -26.4], "range": [2.4, 2.0, 1.6, 1.4]}, "ωB97M-V_log10_chance_per_collision": [-31.9, -25.1, -20.6, -17.6], "ωB97M-V_limited_at_300_°C_by": "the products' parting, so this is only a ceiling, and the need to line up can make the real rate far lower"}, "run_times": ["search over shapes, conformers and spins, with the learned potential OrbMol-v2, 4 runs (2 to 5 atoms): 12 to 17 s each on 4 vCPUs (AMD EPYC, Intel Xeon).", "ωB97X-D3(BJ) relaxations and vibrations, and single points in four functionals, in PySCF, 4 runs (2 to 5 atoms): 8 to 121 s each on 4 vCPUs (AMD EPYC, Intel Xeon).", "search for a reaction's path, with the learned potential OrbMol-v2 (7 atoms): 177 s on 16 vCPUs (AMD EPYC).", "ωB97X-D3(BJ) single points along a path, in PySCF (7 atoms): 158 s on 4 vCPUs (Intel Xeon).", "ωB97X-D3(BJ) relaxation of a complex, its vibrations, and single points in four functionals, in PySCF (7 atoms): 219 s on 4 vCPUs (Intel Xeon).", "CCSD(T) in a triple-zeta basis, and MP2 in that and a quadruple-zeta one, in PySCF, 4 runs (2 to 5 atoms): 4 to 110 s each on 4 vCPUs (AMD EPYC, Intel Xeon)."]}